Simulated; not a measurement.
{"formula": "CaNi4Ge", "space_group": "Cmmm", "property": "plasma frequency and Fermi velocity", "method": {"name": "r²SCAN", "program": "The DFT code and BoltzTraP2 26.3.1", "known_error": "In our tests on 28 metals, its plasma frequencies missed the measured ones by 13% in the median and were mostly too high, most of all in the magnets Fe and FeSn, at 1.7 and 2.6 times the measured."}, "notes": ["BoltzTraP2 interpolated the bands from 2808 irreducible k-points. The sums over the Fermi surface are at 300 K, without spin–orbit coupling. The plasma frequency is Drude's, unscreened. All electrons are taken to have one mean free path λ, which isn't calculated. Correlations that make electrons heavier are left out."], "values": {"plasma_frequency_eV": 3.69, "rms_fermi_velocity_1e5_m_per_s": 3.56, "resistivity_times_mean_free_path_1e-16_ohm_m2": 14.7, "lowest_plasma_frequency_eV": 3.14, "highest_plasma_frequency_eV": 4.08, "resistivity_times_mean_free_path_along_best_axis_1e-16_ohm_m2": 13.1, "resistivity_times_mean_free_path_along_worst_axis_1e-16_ohm_m2": 17.2}, "structure": {"cell": {"a": 5.029, "b": 8.39, "c": 3.926}, "sites": [["Ca", "2a", 0, 0, 0], ["Ni", "4f", 0.25, 0.25, 0.5], ["Ni", "4i", 0, 0.3344, 0], ["Ge", "2c", 0.5, 0, 0.5]], "relaxed_in": "r²SCAN", "starting_structure": "a guess, made by putting other elements into another crystal's structure, and relaxing or resizing it with learned potentials"}, "ground_state": {"method": "r²SCAN", "program": "dft", "energy_above_hull_meV_per_atom": 0, "magnetic_order": "none"}, "notes_on_the_results": {"notes": ["The plasma frequency is 4.08 eV along b, 3.77 along a and 3.14 along c, with a root mean square of 3.69. On their own k-mesh, these sums have 0.57 states per eV and atom at the Fermi level.", "The resistivity times λ is 13.1 × 10⁻¹⁶ Ω m² along a, 14.3 along b and 17.2 along c, with a harmonic mean of 14.7."]}, "run_times": {"this_property": ["r²SCAN single point with band energies, 4 runs (6 atoms, 576 k-points): from 17 s (bands at 150 k-points) to 26 s (bands at 320 k-points) on 4 vCPUs (AMD EPYC), summing to 90 s.", "r²SCAN single point with band energies, 4 runs (6 atoms, 576 k-points): from 9 s (bands at 392 k-points) to 15 s (bands at 1,404 k-points) on 16 vCPUs (AMD EPYC), summing to 46 s.", "BoltzTraP2, band interpolation and Boltzmann transport, 4 runs (6 atoms, 5 bands): from 6 s (150 irreducible k-points) to 42 s (2,808 irreducible k-points) on 4 vCPUs (Intel Xeon), summing to 63 s.", "Together these used 22 vCPU-minutes."]}}